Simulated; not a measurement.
{"material": "I4/mcm W₂B(001) on Cmce BaB₂Se₆(001)", "family": "metals on semiconductors and insulators", "design": {"substrate": "BaB2Se6", "film": "W2B", "fit": 1}, "method": "One abrupt interface between two stoichiometric slabs in vacuum, at 0 K, with the film strained to the substrate. Indices are on the axes of each space group's standard setting. Each crystal was relaxed beforehand in r²SCAN+rVV10 in VASP. The learned potential PET-MAD ranked its faces and endings, and with D3 chose the arrangement, and but for magnetic metals and some other magnets set the film's thinning and inner displacements and each slab's far face, which DFT holds as they are. r²SCAN+rVV10 in our DFT code (PAW, 480 eV, dipole correction) relaxed up to 6 Å on each side of the interface, and the same atoms of each slab alone, for up to three pairs of endings. The values are those of the pair with the highest work of separation less the cost of its two cuts, which is the potential's less what the bare slabs gain in DFT. Band edges are those of the unstrained bulk crystals in HSE06, plus any spin–orbit shift from r²SCAN in VASP, lined up by the atoms' potentials in each slab's middle, and followed to the interface along any field there.", "check_against_measurements": {"summary": "The barriers were compared with published measurements on 249 pairs, whatever face was measured and with a pair's two barriers related by its measured gap, and were 0.45 eV off for electrons and 0.53 for holes (root mean square), with the largest misses on wide gaps. Their differences between two substrates under one metal beat predicting none, though for electrons only narrowly without the gaps of over 5 eV, but those between two metals on one substrate didn't: they were 0.44 eV off against 0.38, though 70% of those measured at 0.2 eV or more had the right sign. The works were compared with those of 62 pairs, mostly from liquid drops on ceramics or glass and then raised by 28% (the median by which the solid metals' calculated surface energies exceed their liquids' measured surface tensions), and were 0.76 J/m² too high on average, most of all on nitrides, SiC and diamond, and their differences were worse than predicting none (1.04 against 0.54 J/m²). The dipole is unchecked. Where two metals' barriers were calculated to differ by 0.65 eV or more, the measured difference was typically a third of that, so a ranking of metals is the calculation's, and may not hold in real contacts. The 25 electron barriers that were calculated at 0.6 eV or less, with 1.5 eV or more for holes, were 0.5 eV too low on average. About a fifth of the library was added after this comparison: most of its magnets, ordered alloys and semimetals, every crystal of over 24 atoms, and those with Pr, Nd or a noble gas. Eleven electron barriers with those metals, seven of them Cr's, were then 0.77 eV off, or 0.43 without Cr on BN, which was 2.2 eV too low. Three more were stopped unfinished.", "properties": {"electron barrier": {"bar": "missed, with an error in a change of substrate of 0.63 eV, against a bar of 0.40 and 1.31 for predicting no change", "least_change_taken_as_resolved": "0.65 eV"}, "hole barrier": {"bar": "missed, with an error in a change of substrate of 0.80 eV, against a bar of 0.40 and 1.71 for predicting no change", "least_change_taken_as_resolved": "0.8 eV"}}, "failed": {"a barrier's change between two metals on one substrate": "an error of 0.44 eV, against a bar of 0.40 and 0.38 for predicting no change", "work of separation": "an error in a change of 1.04 J/m², against a bar of 0.45 and 0.54 for predicting no change"}}, "known_limit": "Against measurements of liquid metals on crystals with a gap, this method's works of separation did worse than predicting no change. They are those of ideal, clean faces, and can be many times the measured ones, above all on diamond, SiC and nitrides.", "warnings": ["Nothing tests how far the two crystals would react in time, or whether this interface could be grown. Other faces, endings or oxygen contents can give very different values."], "caution": "Some of these results are doubtful; see the notes after them.", "substrate": {"formula": "BaB2Se6", "space_group": "Cmce", "lattice_lengths_A": [11.283, 7.697, 10.299], "face": "(001)", "cells_in_the_ending": 1, "outer_planes_before_relaxing": "Se, Se₂ at 0.5 Å, BaB₂ at 1.4 Å, Se₂ at 2.4 Å", "on_the_relaxed_bare_face": "each element's outermost atom lies at a depth of 0.0 Å for Se, 1.4 Å for B and 1.7 Å for Ba", "hse06_gap_eV": 2.59, "r2scan_rvv10_gap_without_spin_orbit_coupling_eV": 1.95, "spin_orbit_coupling_included": true, "bare_ionisation_energy_eV": 6.03, "bare_electron_affinity_eV": 3.44}, "film": {"formula": "W2B", "space_group": "I4/mcm", "lattice_lengths_A": [5.542, 5.542, 4.753], "face": "(001)", "cells_in_the_ending": 1, "outer_planes_before_relaxing": "W₄, B₂ at 1.2 Å, W₄ at 2.4 Å", "on_the_relaxed_bare_face": "each element's outermost atom lies at a depth of 0.0 Å for W and 0.7 Å for B", "note": "The lattice lengths are the unstrained crystal's, and the bare levels the strained film's.", "bare_work_function_eV": 5.01}, "fit": "4 cells of W₂B(001) on 3 of BaB₂Se₆(001), with [100] along [100], in 130.3 Å² and 228 atoms; the film is strained by +4.2% and +1.8% in the plane and −2.0% along its normal", "values": {"electron_barrier_eV": 0.79, "hole_barrier_eV": 1.8, "work_of_separation_J_per_m2": 2.72, "shortest_distance_across_A": 2.46, "interface_dipole_eV": 0.78}, "standard_errors": {}, "definitions": {"electron_barrier_eV": "The substrate's conduction edge less the Fermi level.", "hole_barrier_eV": "The Fermi level less the substrate's valence edge.", "work_of_separation_J_per_m2": "The energy to part the interface into two relaxed slabs, with the film still strained.", "shortest_distance_across_A": "The shortest distance between an atom of the substrate and one of the film.", "interface_dipole_eV": "How far joining raises the film's levels against the substrate's, from where a common vacuum level puts them."}, "search": ["the learned potential PET-MAD, with D3's dispersion, relaxed 30 placings of 3 pairs of endings, and has a work of separation of 2.91 J/m² for this one", "BaB₂Se₆ ends, before relaxing and in one cell of its face, in Se, Se₂ at 0.5 Å, BaB₂ at 1.4 Å, Se₂ at 2.4 Å", "W₂B ends, before relaxing and in one cell of its face, in W₄, B₂ at 1.2 Å, W₄ at 2.4 Å"], "other_endings": ["in the same DFT with W₂B ending in B, W₄ at 1.2 Å, B₂ at 2.4 Å (the cut goes through a plane of B₂, and leaves it partly filled, with B), which ranks 0.74 J/m² behind: electron barrier 1.18 eV, hole barrier 1.41 eV, dipole +0.28 eV and work of separation 2.07 J/m², with a bare work function of 4.91 eV for W₂B and B–Se nearest across (its joined cell's furthest atom, of Se, moved 2.35 Å; less sure, for a rearranged joined cell and the start of a reaction or of mixing)"], "bonding": "shortest distance across 2.46 Å (W–Se, the film's atom first); contacts within 1.17 times their covalent radii and 0.7 Å of both atoms' shortest: W–Se 21.5 per nm² at 2.46–2.90 Å", "structure": {"cell_A": [[9.321, 6.359, 0.0], [-11.167, 6.359, 0.0], [0.0, 0.0, 44.8]], "symbols": "Se Se Se Ba B B Se Se Se Se Se Se Ba B B Se Se Se Se Se Se Ba B B Se Se Se Se Se Se Ba B B Se Se Se Se Se Se Ba B B Se Se Se Se Se Se Ba B B Se Se Se Se Se Se Ba B B Se Se Se Se Se Se Ba B B Se Se Se Se Se Se Ba B B Se Se Se Se Se Se Ba B B Se Se Se Se Se Se Ba B B Se Se Se Se Se Se Ba B B Se Se Se B B W W W W B B W W W W B B W W W W B B W W W W B B W W W W B B W W W W B B W W W W B B W W W W B B W W W W B B W W W W B B W W W W B B W W W W B B W W W W B B W W W W B B W W W W B B W W W W B B W W W W B B W W W W B B W W W W B B W W W W", "substrate_atoms": 108, "positions_from_the_learned_potential_A": [[-0.2, 10.3, 7.11], [-0.62, 7.12, 7.48], [2.92, 9.53, 7.47], [-4.36, 6.38, 8.85], [1.33, 10.31, 8.48], [-0.77, 8.87, 8.48], [-7.72, 5.74, 9.4], [-2.54, 9.27, 9.4], [0.64, 9.07, 10.01], [-1.41, 12.07, 12.24], [-3.19, 8.86, 12.7], [-7.09, 6.2, 12.7], [0.32, 9.54, 13.68], [-5.4, 5.64, 13.68], [-3.28, 7.08, 13.68], [-5.49, 3.85, 14.65], [-1.59, 6.51, 14.65], [2.05, 7.0, 15.11], [-0.12, 10.18, 17.39], [-0.83, 7.03, 17.85], [3.08, 9.69, 17.85], [-4.34, 6.36, 18.82], [1.38, 10.26, 18.82], [-0.74, 8.82, 18.82], [-7.85, 5.69, 19.8], [-2.43, 9.38, 19.8], [0.76, 8.89, 20.26], [-9.2, 6.05, 22.9], [-2.1, 8.31, 23.1], [-5.67, 6.52, 23.27], [0.69, 9.38, 24.08], [-4.56, 4.92, 23.97], [-1.52, 6.54, 23.74], [-4.59, 5.05, 26.12], [-1.32, 6.52, 25.94], [2.74, 7.45, 25.77], [4.14, 3.94, 7.11], [-7.45, 7.12, 7.48], [-3.91, 9.53, 7.47], [-0.02, 0.02, 8.85], [5.67, 3.95, 8.48], [3.57, 2.52, 8.48], [5.94, 5.74, 9.4], [1.8, 2.91, 9.4], [-6.19, 9.07, 10.01], [2.93, 5.71, 12.24], [1.15, 2.51, 12.7], [6.57, 6.2, 12.7], [-6.51, 9.54, 13.68], [-2.9, 11.99, 13.68], [-10.11, 7.08, 13.68], [-2.99, 10.21, 14.65], [-8.41, 6.51, 14.65], [-4.78, 7.0, 15.11], [4.22, 3.82, 17.39], [-7.65, 7.03, 17.85], [-3.75, 9.69, 17.85], [0.0, 0.0, 18.82], [-5.45, 10.26, 18.82], [3.6, 2.46, 18.82], [5.81, 5.69, 19.8], [1.91, 3.02, 19.8], [-6.07, 8.89, 20.26], [3.85, 6.16, 23.31], [3.31, 2.52, 24.03], [7.99, 6.23, 22.96], [-4.96, 9.83, 23.21], [-1.57, 12.18, 23.88], [-7.56, 6.91, 24.05], [-1.62, 11.27, 25.75], [-7.98, 6.14, 25.99], [-4.04, 8.85, 26.13], [-2.69, 3.94, 7.11], [6.21, 7.12, 7.48], [0.42, 3.17, 7.47], [2.47, 6.38, 8.85], [-1.16, 3.95, 8.48], [-3.26, 2.52, 8.48], [-0.89, 5.74, 9.4], [-5.03, 2.91, 9.4], [-1.85, 2.71, 10.01], [-3.9, 5.71, 12.24], [3.64, 8.86, 12.7], [-0.26, 6.2, 12.7], [-2.17, 3.18, 13.68], [1.43, 5.64, 13.68], [3.55, 7.08, 13.68], [1.34, 3.85, 14.65], [5.24, 6.51, 14.65], [-0.44, 0.64, 15.11], [-2.61, 3.82, 17.39], [6.0, 7.03, 17.85], [0.58, 3.33, 17.85], [2.49, 6.36, 18.82], [-1.11, 3.9, 18.82], [-3.23, 2.46, 18.82], [-1.02, 5.69, 19.8], [-4.92, 3.02, 19.8], [-1.73, 2.54, 20.26], [-2.62, 4.89, 23.26], [-5.37, 3.15, 23.32], [0.51, 6.21, 22.99], [0.26, 2.81, 22.88], [2.05, 6.08, 24.3], [4.28, 7.86, 24.46], [1.62, 4.7, 25.92], [5.89, 7.82, 25.8], [-0.09, 1.98, 25.92], [-0.66, 4.22, 37.69], [7.95, 6.6, 37.69], [-1.62, 2.35, 37.03], [0.3, 6.09, 37.03], [-2.53, 5.23, 37.03], [1.2, 3.21, 37.03], [7.96, 6.6, 35.81], [-0.66, 4.22, 35.81], [-0.94, 6.33, 34.73], [-0.38, 2.11, 34.73], [1.43, 4.46, 34.73], [-2.76, 3.99, 34.73], [-0.66, 4.22, 33.52], [7.95, 6.6, 33.52], [-1.65, 2.36, 32.39], [0.34, 6.08, 32.4], [-2.52, 5.26, 32.4], [1.19, 3.17, 32.39], [7.96, 6.61, 31.28], [-0.65, 4.2, 31.28], [-0.94, 6.29, 30.05], [-0.38, 2.09, 29.99], [1.43, 4.46, 30.04], [-2.72, 3.95, 30.08], [-0.65, 4.22, 28.72], [7.97, 6.55, 28.69], [-1.7, 2.36, 27.76], [0.34, 6.12, 27.77], [-2.6, 5.21, 27.79], [1.28, 3.06, 27.81], [4.0, 7.4, 37.69], [3.29, 3.43, 37.69], [3.04, 5.53, 37.03], [-4.36, 2.91, 37.03], [2.13, 8.4, 37.03], [5.86, 6.39, 37.03], [3.3, 3.42, 35.81], [4.0, 7.4, 35.81], [3.72, 9.51, 34.73], [4.28, 5.29, 34.73], [6.09, 7.64, 34.73], [1.9, 7.16, 34.73], [4.0, 7.4, 33.52], [3.29, 3.43, 33.52], [2.99, 5.54, 32.41], [-4.31, 2.91, 32.4], [2.14, 8.44, 32.4], [5.86, 6.36, 32.41], [3.28, 3.43, 31.32], [4.01, 7.39, 31.27], [3.71, 9.48, 30.09], [4.27, 5.28, 30.09], [6.11, 7.62, 30.05], [1.9, 7.16, 30.06], [4.0, 7.46, 28.89], [3.32, 3.5, 28.79], [3.07, 5.67, 27.76], [-4.33, 3.04, 27.77], [2.0, 8.59, 27.84], [5.76, 6.32, 27.83], [-3.92, 8.99, 37.69], [-4.62, 5.02, 37.69], [-4.88, 7.12, 37.03], [-2.95, 10.86, 37.03], [-5.78, 9.99, 37.03], [-2.05, 7.98, 37.03], [-4.62, 5.01, 35.81], [-3.92, 8.99, 35.81], [-4.2, 11.1, 34.73], [-3.64, 6.88, 34.73], [-1.82, 9.23, 34.73], [-6.01, 8.75, 34.73], [-3.92, 8.99, 33.52], [-4.62, 5.01, 33.52], [-4.91, 7.13, 32.4], [-2.92, 10.85, 32.4], [-5.76, 10.04, 32.41], [-2.07, 7.95, 32.4], [-4.61, 5.0, 31.2], [-3.92, 9.0, 31.17], [6.97, 4.8, 30.08], [-3.61, 6.87, 30.09], [-1.77, 9.26, 30.1], [-6.06, 8.78, 30.1], [-3.93, 8.98, 29.15], [-4.62, 5.01, 29.08], [-4.85, 7.11, 27.84], [-3.04, 10.66, 27.77], [-5.69, 9.96, 27.83], [-2.18, 8.02, 27.82], [-8.58, 5.81, 37.69], [0.04, 8.19, 37.69], [-0.22, 10.3, 37.03], [-7.61, 7.68, 37.03], [-10.44, 6.81, 37.03], [-6.71, 4.8, 37.03], [0.04, 8.19, 35.81], [-8.58, 5.81, 35.81], [-8.86, 7.92, 34.73], [1.02, 10.06, 34.73], [-6.48, 6.05, 34.73], [-1.35, 11.93, 34.73], [-8.58, 5.81, 33.52], [0.04, 8.19, 33.52], [-0.26, 10.31, 32.41], [-7.58, 7.67, 32.41], [-10.43, 6.85, 32.38], [-6.72, 4.76, 32.4], [0.04, 8.18, 31.29], [-8.59, 5.81, 31.23], [2.3, 1.59, 30.07], [1.02, 10.04, 30.1], [-6.49, 6.05, 30.08], [-1.37, 11.95, 30.02], [-8.57, 5.76, 28.94], [-0.03, 8.15, 28.89], [-0.2, 10.21, 27.8], [-7.58, 7.74, 27.87], [-10.27, 6.66, 27.6], [-6.61, 4.81, 27.75]], "relaxed_positions_A": [[-0.2, 10.3, 7.11], [-0.62, 7.12, 7.48], [2.92, 9.53, 7.47], [-4.36, 6.38, 8.85], [1.33, 10.31, 8.48], [-0.77, 8.87, 8.48], [-7.72, 5.74, 9.4], [-2.54, 9.27, 9.4], [0.64, 9.07, 10.01], [-1.41, 12.07, 12.24], [-3.19, 8.86, 12.7], [-7.09, 6.2, 12.7], [0.32, 9.54, 13.68], [-5.4, 5.64, 13.68], [-3.28, 7.08, 13.68], [-5.49, 3.85, 14.65], [-1.59, 6.51, 14.65], [2.05, 7.0, 15.11], [-0.12, 10.18, 17.39], [-0.83, 7.03, 17.85], [3.08, 9.69, 17.85], [-4.34, 6.36, 18.82], [1.38, 10.26, 18.82], [-0.74, 8.82, 18.82], [-7.85, 5.69, 19.8], [-2.43, 9.38, 19.8], [0.76, 8.89, 20.26], [-9.19, 6.08, 22.88], [-2.08, 8.3, 23.07], [-5.65, 6.49, 23.23], [0.7, 9.41, 24.1], [-4.55, 4.91, 23.99], [-1.51, 6.53, 23.73], [-4.6, 5.03, 26.13], [-1.33, 6.52, 25.93], [2.73, 7.47, 25.77], [4.14, 3.94, 7.11], [-7.45, 7.12, 7.48], [-3.91, 9.53, 7.47], [-0.02, 0.02, 8.85], [5.67, 3.95, 8.48], [3.57, 2.52, 8.48], [5.94, 5.74, 9.4], [1.8, 2.91, 9.4], [-6.19, 9.07, 10.01], [2.93, 5.71, 12.24], [1.15, 2.51, 12.7], [6.57, 6.2, 12.7], [-6.51, 9.54, 13.68], [-2.9, 11.99, 13.68], [-10.11, 7.08, 13.68], [-2.99, 10.21, 14.65], [-8.41, 6.51, 14.65], [-4.78, 7.0, 15.11], [4.22, 3.82, 17.39], [-7.65, 7.03, 17.85], [-3.75, 9.69, 17.85], [0.0, 0.0, 18.82], [-5.45, 10.26, 18.82], [3.6, 2.46, 18.82], [5.81, 5.69, 19.8], [1.91, 3.02, 19.8], [-6.07, 8.89, 20.26], [3.82, 6.14, 23.31], [3.33, 2.54, 23.88], [8.02, 6.24, 22.92], [-4.93, 9.87, 23.26], [-1.55, 12.18, 23.87], [-7.52, 6.93, 24.02], [-1.59, 11.27, 25.73], [-7.97, 6.21, 25.95], [-4.04, 8.84, 26.14], [-2.69, 3.94, 7.11], [6.21, 7.12, 7.48], [0.42, 3.17, 7.47], [2.47, 6.38, 8.85], [-1.16, 3.95, 8.48], [-3.26, 2.52, 8.48], [-0.89, 5.74, 9.4], [-5.03, 2.91, 9.4], [-1.85, 2.71, 10.01], [-3.9, 5.71, 12.24], [3.64, 8.86, 12.7], [-0.26, 6.2, 12.7], [-2.17, 3.18, 13.68], [1.43, 5.64, 13.68], [3.55, 7.08, 13.68], [1.34, 3.85, 14.65], [5.24, 6.51, 14.65], [-0.44, 0.64, 15.11], [-2.61, 3.82, 17.39], [6.0, 7.03, 17.85], [0.58, 3.33, 17.85], [2.49, 6.36, 18.82], [-1.11, 3.9, 18.82], [-3.23, 2.46, 18.82], [-1.02, 5.69, 19.8], [-4.92, 3.02, 19.8], [-1.73, 2.54, 20.26], [-2.61, 4.87, 23.29], [-5.35, 3.13, 23.31], [0.51, 6.2, 23.01], [0.27, 2.78, 22.89], [2.04, 6.06, 24.33], [4.26, 7.84, 24.45], [1.65, 4.67, 25.93], [5.87, 7.81, 25.79], [-0.09, 1.97, 25.93], [-0.67, 4.21, 37.69], [7.95, 6.6, 37.69], [-1.63, 2.35, 37.03], [0.3, 6.09, 37.03], [-2.53, 5.22, 37.03], [1.2, 3.21, 37.03], [7.95, 6.6, 35.81], [-0.67, 4.21, 35.81], [-0.95, 6.32, 34.73], [-0.39, 2.11, 34.73], [1.43, 4.45, 34.73], [-2.76, 3.98, 34.73], [-0.67, 4.21, 33.52], [7.95, 6.6, 33.52], [-1.65, 2.36, 32.39], [0.33, 6.07, 32.4], [-2.53, 5.26, 32.41], [1.19, 3.18, 32.41], [7.96, 6.61, 31.33], [-0.65, 4.2, 31.26], [-0.94, 6.31, 30.07], [-0.4, 2.09, 30.0], [1.43, 4.46, 30.04], [-2.72, 3.96, 30.09], [-0.69, 4.22, 28.77], [7.98, 6.53, 28.71], [-1.69, 2.31, 27.79], [0.31, 6.09, 27.76], [-2.62, 5.21, 27.79], [1.29, 3.05, 27.82], [4.0, 7.39, 37.69], [3.29, 3.42, 37.69], [3.03, 5.53, 37.03], [-4.36, 2.91, 37.03], [2.13, 8.4, 37.03], [5.86, 6.38, 37.03], [3.29, 3.42, 35.81], [3.99, 7.39, 35.81], [3.71, 9.5, 34.73], [4.27, 5.29, 34.73], [6.09, 7.63, 34.73], [1.9, 7.16, 34.73], [3.99, 7.39, 33.52], [3.29, 3.42, 33.52], [2.99, 5.54, 32.41], [-4.32, 2.92, 32.4], [2.13, 8.44, 32.42], [5.84, 6.36, 32.41], [3.27, 3.43, 31.3], [3.99, 7.39, 31.28], [3.71, 9.45, 30.07], [4.27, 5.27, 30.09], [6.1, 7.6, 30.06], [1.9, 7.17, 30.08], [4.02, 7.45, 28.88], [3.32, 3.52, 28.85], [3.05, 5.68, 27.78], [-4.3, 3.03, 27.77], [2.02, 8.53, 27.87], [5.78, 6.31, 27.84], [-3.92, 8.98, 37.69], [-4.62, 5.01, 37.69], [-4.88, 7.12, 37.03], [-2.96, 10.85, 37.03], [-5.78, 9.99, 37.03], [-2.05, 7.97, 37.03], [-4.62, 5.01, 35.81], [-3.92, 8.98, 35.81], [-4.2, 11.09, 34.73], [-3.64, 6.88, 34.73], [-1.82, 9.22, 34.73], [-6.02, 8.75, 34.73], [-3.92, 8.98, 33.52], [-4.62, 5.01, 33.52], [-4.92, 7.12, 32.4], [-2.93, 10.83, 32.41], [-5.77, 10.03, 32.42], [-2.08, 7.94, 32.42], [-4.63, 5.0, 31.18], [-3.92, 8.99, 31.2], [7.0, 4.79, 30.09], [-3.63, 6.87, 30.08], [-1.76, 9.22, 30.11], [-6.05, 8.77, 30.11], [-3.93, 8.99, 29.16], [-4.64, 5.0, 29.08], [-4.87, 7.11, 27.85], [-3.03, 10.63, 27.76], [-5.7, 9.92, 27.84], [-2.19, 8.01, 27.81], [-8.58, 5.8, 37.69], [0.04, 8.19, 37.69], [-0.22, 10.3, 37.03], [-7.62, 7.68, 37.03], [-10.44, 6.81, 37.03], [-6.71, 4.8, 37.03], [0.04, 8.19, 35.81], [-8.58, 5.8, 35.81], [-8.86, 7.91, 34.73], [1.02, 10.06, 34.73], [-6.48, 6.04, 34.73], [-1.36, 11.93, 34.73], [-8.58, 5.8, 33.52], [0.04, 8.19, 33.52], [-0.27, 10.31, 32.41], [-7.59, 7.66, 32.42], [-10.43, 6.85, 32.39], [-6.7, 4.76, 32.4], [0.04, 8.18, 31.29], [-8.59, 5.81, 31.27], [2.31, 1.57, 30.08], [1.03, 10.06, 30.12], [-6.52, 6.03, 30.06], [-1.39, 11.96, 30.04], [-8.57, 5.77, 28.88], [-0.02, 8.15, 28.87], [-0.23, 10.25, 27.89], [-7.6, 7.78, 27.88], [-10.3, 6.65, 27.62], [-6.64, 4.82, 27.74]], "largest_force_eV_per_A": 0.075}, "notes_on_the_results": {"warnings": ["The joined cell has rearranged, moving an atom of Ba in BaB₂Se₆ by 2.7 Å, and another search could end elsewhere.", "The crystals have begun to react or mix, and the values include that. These atoms have lost at least half of their shortest bonds to their own crystal, and are bonded to the other: 2 Se of BaB₂Se₆ (from B to W)."]}, "run_times": ["structure search with the learned potential PET-MAD and D3 (228 atoms): 685 s on 16 vCPUs (AMD EPYC).", "r²SCAN+rVV10 potentials and edges of a bulk crystal in our DFT code (18 atoms): 7 s on 16 vCPUs (AMD EPYC).", "HSE06 band edges of a bulk crystal in our DFT code (18 atoms): 23 s on 16 vCPUs (Intel Xeon).", "r²SCAN+rVV10 relaxation of a slab in our DFT code, 5 runs (108 to 228 atoms): 116 to 1,078 s each on 16 vCPUs (AMD EPYC).", "r²SCAN+rVV10 single point of a slab in our DFT code, 2 runs (228 atoms): 549 to 1,010 s each on 60 vCPUs (Intel Xeon).", "r²SCAN+rVV10 single point of a slab in our DFT code, 3 runs (108 to 120 atoms): 96 to 242 s each on 16 vCPUs (AMD EPYC)."]}